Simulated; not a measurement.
{"formula": "K6GaAs3", "space_group": "P2_1/m", "property": "band gap", "method": {"name": "HSE06, without phonons or spin–orbit coupling, but for the values that name the coupling", "program": "dft", "known_error": "In our tests on 150 semiconductors to which it gave 1 to 4 eV, HSE06 missed the measured gap by 0.3 eV on average, and was up to about 1 eV too narrow in ionic ones."}, "notes": ["Coordinates of k are in the reciprocal axes of the conventional cell."], "structure": {"cell": {"a": 9.707, "b": 5.663, "c": 11.258, "beta": 100.75}, "sites": [["K", "2e", 0.0391, 0.25, 0.0756], ["K", "2e", 0.0563, 0.25, 0.4601], ["K", "2e", 0.365, 0.25, 0.9794], ["K", "2e", 0.3813, 0.25, 0.3271], ["K", "2e", 0.4109, 0.25, 0.6309], ["K", "2e", 0.7556, 0.25, 0.221], ["Ga", "2e", 0.8221, 0.25, 0.7202], ["As", "2e", 0.072, 0.25, 0.7749], ["As", "2e", 0.674, 0.25, 0.8758], ["As", "2e", 0.7123, 0.25, 0.5096]], "relaxed_in": "r²SCAN+rVV10", "starting_structure": "a guess, made by putting other elements into another crystal's structure, and relaxing or resizing it with learned potentials"}, "values": {"band_gap_eV": 1.0, "gap_type": "indirect", "valence_top_at": "zone-boundary point k = (0.5, 0, 0)", "conduction_bottom_at": "Γ", "least_direct_gap_eV": 1.09, "least_direct_gap_at": "Γ", "band_gap_with_spin_orbit_eV": 0.99}, "ground_state": {"method": "r²SCAN+rVV10", "program": "dft", "energy_above_hull_meV_per_atom": 0, "band_gap_eV": 0.73, "magnetic_order": "none"}, "notes_on_the_results": {"notes": ["The gap with spin–orbit coupling is HSE06's, less the 0.01 eV that the coupling takes from the gap in r²SCAN on this structure."]}, "run_times": {"this_property": ["HSE06 single point with band energies (20 atoms, 30 k-points, bands at 6 k-points): 38 s on 32 vCPUs (Intel Xeon).", "r²SCAN single point (20 atoms, 18 k-points): 18 s on 4 vCPUs (Intel Xeon).", "r²SCAN single point (20 atoms, 72 k-points): 14 s on 16 vCPUs (Intel Xeon).", "r²SCAN single point with band energies, 3 runs (20 atoms, 48 k-points): from 11 s (bands at 9 k-points) to 35 s (bands at 93 k-points) on 16 vCPUs (Intel Xeon), summing to 62 s.", "r²SCAN+SOC single point with band energies (20 atoms, 24 k-points, with a search for the band edges over many further k-points): 25 s on 16 vCPUs (Intel Xeon).", "Together these used 48 vCPU-minutes.", "Of these, the runs added for a study of the band edges with spin–orbit coupling (methods run: r²SCAN, r²SCAN+SOC) used 28 vCPU-minutes.", "A calculation may also rest on runs that weren't added for it."]}}